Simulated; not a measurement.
{"subject": "Diffusion of O as an interstitial along the coincidence interface of tetragonal MoSi2(110) with N-terminated TiN(111)", "series": ["Interstitials diffusing along the coincidence interface of tetragonal MoSi2(110) with N-terminated TiN(111), in which the moving element changes", "Diffusion of O as an interstitial along interfaces of MoSi2 (C11b), in which the liner or cap changes"], "method": "Plane-wave PAW r²SCAN, at a cutoff of 540 eV, with no spin–orbit coupling, zero-point energy, tunnelling or entropy. The periodic cell has 141 sites and one defect, 9.0 Å from its images. Its size is fixed, as are the atoms at its second interface, 14.2 Å away through the MoSi2 and 9.4 Å on the other side. The perfect crystal's cell has 81 sites, and meshes that are about as dense. The perfect crystal's lowest form was also relaxed in r²SCAN in a cell of 432 sites. That changes its lowest energy by -0.08 eV in r²SCAN, -0.08 eV in PBEsol and -0.08 eV in RPBE, and the segregation energies count from there. The perfect crystal's barriers are still the smaller cell's. A learned potential proposed the defect's forms and the hops between them, some of several atoms at once, from 4.5 Å into the MoSi2, where heights are negative, to 1.0 Å beyond the interface. The guest wasn't tried on the sites of the TiN or inside that, where it may lie lower. An optimiser of ours then relaxed on r²SCAN's forces the forms that might be lowest, and the forms and saddles of the lowest routes, aiming at 0.03 eV/Å, on 6 k-points and with a Gaussian smearing of 0.25 eV. Those runs had no spin. Hops in which atoms pass from site to site in a ring round the cell, or that take an antisite about half its width from the rest of the defect, were left out. Each relaxed hop was traced from end to end, in steps that move no atom by more than about 1 Å, so a short one may have no points but its ends and its top. No frequencies were calculated. Each energy is a single point on 35 k-points, with a search for lower electronic states, extrapolated from a smearing of 0.15 eV. There the program solves a few k-points and interpolates to the rest, and the search's trials take a coarser mesh. The other methods are such single points on r²SCAN's deciding structures, on 35 k-points, scaled to their own volume of MoSi2: PBEsol (510 eV, lengths × 0.9978) and RPBE (510 eV, lengths × 1.0101). Lengths, charges and moments are r²SCAN's. A route is a chain of hops that carries O on without end, at least partly along the named direction, and its migration barrier is its highest point over that defect's lowest form. Each migration barrier counts from the lowest state in its own cell, so where the interface binds the mover it can have a higher one than the crystal and still carry more.", "known_errors": "In random cases without a gap, a second search, twice as hard and on another potential, changed the easiest direction's value by 0.03 eV on average (2% of the mean value), and by over 0.1 eV in 4 of 32, and the other direction's by 0.02 eV on average (1% of the mean value), and by over 0.1 eV in 3 of 32. In tests, mostly of metals' grain boundaries, a new search in a cell of about twice the area changed the easiest direction's value by 0.15 eV on average (8% of the mean value), and by over 0.1 eV in 7 of 12, and the other direction's by 0.13 eV on average (6% of the mean value), and by over 0.1 eV in 3 of 11. One ordered boundary or interface at 0 K isn't a real one, which is more disordered and has many routes. In MoSi2 and WSi2 a defect's energy can converge slowly with the cell's size. So a weak binding's sign may differ at a lower coverage. ", "lab_check": "This sort missed its lab check, of activation energies along wires' interfaces. Differences between liners or caps were off by 0.39 eV, or 128% of their measured size. Real liners and caps are often amorphous, and ours are crystals.", "clean_interface": {"method": "r²SCAN", "surface_cells_of_wire_and_partner": [4, 9], "angle_between_their_shortest_lattice_vectors_deg": 0.1, "wire_strain_percent": 0, "partner_principal_strains_percent": [0.9, 0.6], "wire_thickness_A": 14.2, "partner_thickness_A": 9.4, "wire_atoms_in_a_full_layer": 12, "wire_atoms_added_at_the_interface": 6, "wires_outer_layers": [{"atoms": 6, "spacing_from_the_partners_first_layer_A": 0.97}, {"atoms": 12, "spacing_from_the_partners_first_layer_A": 3.25}], "pairs_across_the_interface": {"Mo-N": {"shortest_A": 2.11, "within_2.7_A": {"pairs_per_nm2": 8.5, "mean_A": 2.15}}, "Mo-Ti": {"shortest_A": 2.66, "within_3.77_A": {"pairs_per_nm2": 8.5, "mean_A": 2.81}}, "Si-N": {"shortest_A": 1.81, "within_2.18_A": {"pairs_per_nm2": 16.9, "mean_A": 1.86}}, "Si-Ti": {"shortest_A": 2.41, "within_3.25_A": {"pairs_per_nm2": 14.1, "mean_A": 2.8}}}, "work_of_separation_J_m2": 3.15, "parted_face": "The faces keep the interface's own arrangement or number of atoms, so they aren't both perfect.", "work_of_adhesion_against_a_perfect_face_J_m2": 2.27, "work_of_parting_one_layer_within_the_wire_J_m2": 4.23, "found_by": "learned potentials' searches over translations and the number of the wire's formula units, with the lowest forms relaxed in r²SCAN. The orientation and termination were chosen, and the interface was kept sharp."}, "in_the_perfect_crystal": [{"defect": "O as an interstitial", "searched": {"PET-MAD": {"starts": 34, "forms": 5, "paths": 188}, "r²SCAN": {"forms": 4, "paths": 18, "further_tops_looked_at": 24}}, "forms": [{"form": "A", "O": {"neighbours_A": {"Si": [1.79, 1.79], "Mo": [2.04, 2.04]}, "next_atom_beyond_those_A": 2.54, "Voronoi_volume_A3": 8.7, "Bader_charge_e": -1.67}, "over_the_lowest_form_eV": {"r²SCAN": 0.0}}, {"form": "B", "O": {"neighbours_A": {"Si": [1.6, 1.74], "Mo": [1.98]}, "next_atom_beyond_those_A": 2.5, "Voronoi_volume_A3": 9.4, "Bader_charge_e": -1.72}, "over_the_lowest_form_eV": {"r²SCAN": 0.14}}], "main_hops": [{"hop": 1, "between_forms": ["B", "B"], "atoms_that_move_A": [["O", 0.9]], "O_at_the_top": {"neighbours_A": {"Si": [1.62, 1.92, 1.95], "Mo": [1.99]}, "next_atom_beyond_those_A": 2.79, "Voronoi_volume_A3": 9.2, "Bader_charge_e": -1.74}, "top_over_its_two_ends_eV": {"r²SCAN": [0.05, 0.05]}, "top_over_the_lowest_form_eV": {"r²SCAN": 0.18}}, {"hop": 2, "between_forms": ["B", "A"], "atoms_that_move_A": [["O", 1.44]], "O_at_the_top": {"neighbours_A": {"Si": [1.83, 1.83, 1.88], "Mo": [2.02]}, "next_atom_beyond_those_A": 2.55, "Voronoi_volume_A3": 9.0, "Bader_charge_e": -1.74}, "top_over_its_two_ends_eV": {"r²SCAN": [0.72, 0.86]}, "top_over_the_lowest_form_eV": {"r²SCAN": 0.86}}], "lowest_route_in_any_direction": {"hops_in_a_repeat": 3, "repeat_A": 3.2, "highest_hop": 2, "migration_barrier_eV": {"r²SCAN": 0.86, "PBEsol": 0.87, "RPBE": 0.82}}}], "at_the_interface": [{"defect": "O as an interstitial", "searched": {"PET-MAD": {"starts": 184, "forms": 69, "paths": 487}, "r²SCAN": {"forms": 15, "paths": 10, "further_tops_looked_at": 27}}, "forms": [{"form": "A", "O": {"height_A": -0.62, "neighbours_A": {"Si": [1.77, 1.84]}, "next_atom_beyond_those_A": 2.16, "Voronoi_volume_A3": 10.4, "Bader_charge_e": -1.55}, "over_the_lowest_form_eV": {"r²SCAN": 0.0}}, {"form": "B", "O": {"height_A": -0.62, "neighbours_A": {"Si": [1.78, 1.84]}, "next_atom_beyond_those_A": 2.15, "Voronoi_volume_A3": 10.3, "Bader_charge_e": -1.55}, "over_the_lowest_form_eV": {"r²SCAN": 0.04}}, {"form": "C", "O": {"height_A": -0.98, "neighbours_A": {"Si": [1.76, 1.8]}, "next_atom_beyond_those_A": 2.14, "Voronoi_volume_A3": 11.8, "Bader_charge_e": -1.6}, "over_the_lowest_form_eV": {"r²SCAN": 0.21}}, {"form": "D", "O": {"height_A": -0.45, "neighbours_A": {"Si": [1.73, 1.82, 1.83, 1.83]}, "next_atom_beyond_those_A": 2.35, "Voronoi_volume_A3": 8.4, "Bader_charge_e": -1.85}, "over_the_lowest_form_eV": {"r²SCAN": 0.75}}, {"form": "E", "O": {"height_A": -0.84, "neighbours_A": {"Si": [1.58, 1.72]}, "next_atom_beyond_those_A": 2.12, "Voronoi_volume_A3": 11.0, "Bader_charge_e": -1.72}, "over_the_lowest_form_eV": {"r²SCAN": 0.75}}, {"form": "F", "O": {"height_A": -0.85, "neighbours_A": {"Si": [1.59, 1.73]}, "next_atom_beyond_those_A": 2.12, "Voronoi_volume_A3": 10.9, "Bader_charge_e": -1.72}, "over_the_lowest_form_eV": {"r²SCAN": 0.75}}, {"form": "G", "O": {"height_A": -0.7, "neighbours_A": {"Si": [1.66, 1.76]}, "next_atom_beyond_those_A": 2.22, "Voronoi_volume_A3": 10.7, "Bader_charge_e": -1.67}, "atoms_between_sites": ["O", "Si"], "host_atoms_well_off_their_sites": 1, "over_the_lowest_form_eV": {"r²SCAN": 0.9}}], "main_hops": [{"hop": 1, "between_forms": ["E", "F"], "atoms_that_move_A": [["Si", 0.5]], "Si_at_the_top": {"height_A": 0.16, "neighbours_A": {"N": [1.77, 1.82]}, "next_atom_beyond_those_A": 2.39, "Voronoi_volume_A3": 14.2, "Bader_charge_e": 1.67}, "top": "Its higher end, as no barrier was found between the two.", "top_over_its_two_ends_eV": {"r²SCAN": [0.0, 0.0]}, "top_over_the_lowest_form_eV": {"r²SCAN": 0.75}}, {"hop": 2, "between_forms": ["G", "F"], "atoms_that_move_A": [["Si", 1.06]], "Si_at_the_top": {"height_A": 0.35, "neighbours_A": {"O": [1.65], "N": [1.76, 1.78]}, "next_atom_beyond_those_A": 2.32, "Voronoi_volume_A3": 10.2, "Bader_charge_e": 2.44, "moment_muB": 0.01}, "top_over_its_two_ends_eV": {"r²SCAN": [0.27, 0.42]}, "top_over_the_lowest_form_eV": {"r²SCAN": 1.17}}, {"hop": 3, "between_forms": ["D", "E"], "atoms_that_move_A": [["O", 1.24]], "O_at_the_top": {"height_A": -0.63, "neighbours_A": {"Si": [1.7, 1.78, 1.95, 2.14]}, "next_atom_beyond_those_A": 2.37, "Voronoi_volume_A3": 9.1, "Bader_charge_e": -1.75}, "top_over_its_two_ends_eV": {"r²SCAN": [0.44, 0.43]}, "top_over_the_lowest_form_eV": {"r²SCAN": 1.18}}, {"hop": 4, "between_forms": ["G", "C"], "atoms_that_move_A": [["O", 2.26]], "O_at_the_top": {"height_A": -0.63, "neighbours_A": {"Si": [1.66, 1.97]}, "next_atom_beyond_those_A": 2.17, "Voronoi_volume_A3": 11.2, "Bader_charge_e": -1.57, "moment_muB": -0.0}, "top_over_its_two_ends_eV": {"r²SCAN": [0.51, 1.2]}, "top_over_the_lowest_form_eV": {"r²SCAN": 1.41}}], "lowest_route_along_[-111]": {"hops_in_a_repeat": 10, "repeat_A": {"[-111]": 4.54, "the normal to [-111]": 7.84}, "highest_hop": 4, "migration_barrier_eV": {"r²SCAN": 1.41, "PBEsol": 1.45, "RPBE": 1.27}}, "lowest_route_along_the_normal_to_[-111]": {"hops_in_a_repeat": 10, "repeat_A": {"[-111]": 4.54, "the normal to [-111]": 7.84}, "highest_hop": 4, "migration_barrier_eV": {"r²SCAN": 1.41, "PBEsol": 1.45, "RPBE": 1.27}}}], "result": {"in the perfect crystal": {"migration_barrier_eV": {"r²SCAN": 0.86, "PBEsol": 0.87, "RPBE": 0.82}}, "along [-111]": {"migration_barrier_eV": {"r²SCAN": 1.41, "PBEsol": 1.45, "RPBE": 1.27}}, "along the normal to [-111]": {"migration_barrier_eV": {"r²SCAN": 1.41, "PBEsol": 1.45, "RPBE": 1.27}}, "segregation_energy_eV_negative_if_bound": {"r²SCAN": -3.59, "PBEsol": -3.37, "RPBE": -3.26}, "easiest_top_over_the_lowest_state_in_the_perfect_crystal_eV": {"r²SCAN": -2.18, "PBEsol": -1.92, "RPBE": -1.99}, "easiest_direction_less_the_perfect_crystal_eV": {"r²SCAN": 0.55, "PBEsol": 0.58, "RPBE": 0.45}, "agreement": "The methods agree on the sign. In r²SCAN, PBEsol and RPBE the migration barrier is higher along the interface. They span 0.13 eV, or 22% of the largest.", "with_the_segregation_energy_counted": {"about": "That difference plus the segregation energy is the change in the activation energy of the flux that this defect carries, while it's dilute and in equilibrium with the perfect crystal. A strongly bound one soon fills its sites, and then gains less. Another defect may carry more.", "easiest_direction_less_the_perfect_crystal_eV": {"r²SCAN": -3.03, "PBEsol": -2.79, "RPBE": -2.81}, "agreement": "The methods agree on the sign. In r²SCAN, PBEsol and RPBE that flux has a lower activation energy along the interface. They span 0.24 eV, or 8% of the largest."}, "log10_rates": {"about": "The common logarithm of (kT/h) exp(−E/kT), per second, with that migration barrier as E. The prefactor is assumed, and entropies and correlation are left out, so it may be off by a few powers of ten. It's for a defect that is already there.", "at_100_C": {"easiest direction": {"r²SCAN": -6.2, "PBEsol": -6.7, "RPBE": -4.3, "spread": 2.4}, "perfect crystal": {"r²SCAN": 1.3, "PBEsol": 1.1, "RPBE": 1.8, "spread": 0.7}}, "at_400_C": {"easiest direction": {"r²SCAN": 2.6, "PBEsol": 2.3, "RPBE": 3.6, "spread": 1.3}, "perfect crystal": {"r²SCAN": 6.7, "PBEsol": 6.6, "RPBE": 7.0, "spread": 0.4}}}}, "structures": {"of": "O as an interstitial, at the interface, relaxed in r²SCAN", "cell_A": [[9.0347, 0.0, 0.0], [4.4959, 7.8367, 0.0], [1.022, 0.5919, 23.6454]], "interface_at_z_A": 11.82, "symbols": "Mo Si Si Mo Si Si Mo Si Si Mo Si Si Ti Ti Ti Ti Ti Ti Ti Ti Ti N N N N N N N N N Mo Si Si Mo Si Si Mo Si Si Mo Si Si Mo Si Si Mo Si Si Mo Si Si Mo Si Si Mo Si Si Mo Si Si Mo Si Si Mo Si Si Mo Si Si Mo Si Si Mo Si Si Mo Si Si Mo Si Si Mo Si Si Mo Si Si Mo Si Si N N N N N N N N N Ti Ti Ti Ti Ti Ti Ti Ti Ti N N N N N N N N N Ti Ti Ti Ti Ti Ti Ti Ti Ti N N N N N N N N N Mo Mo Si Si Si Si O", "lowest_form_A": [[4.51, 1.83, 22.25], [6.8, 3.04, 22.03], [4.54, 4.38, 22.4], [9.05, 1.76, 21.85], [11.23, 3.02, 22.0], [9.05, 4.55, 21.96], [6.72, 5.64, 22.26], [8.98, 6.95, 22.47], [6.93, 8.21, 21.96], [11.35, 5.63, 22.25], [13.53, 7.01, 22.03], [11.17, 8.22, 22.04], [7.48, 6.09, 19.26], [4.51, 0.9, 19.25], [5.97, 3.5, 19.18], [10.53, 6.09, 19.25], [7.52, 0.87, 19.2], [9.01, 3.48, 19.15], [4.49, 6.07, 19.18], [1.48, 0.88, 19.15], [2.99, 3.49, 19.2], [9.01, 5.1, 20.23], [10.59, 7.89, 20.31], [7.52, 2.63, 20.37], [12.02, 5.24, 20.22], [13.54, 7.84, 20.37], [10.52, 2.62, 20.31], [6.03, 5.24, 20.21], [7.39, 7.9, 20.23], [4.51, 2.61, 20.22], [9.17, 7.02, 0.81], [6.94, 0.5, 0.71], [4.64, 1.78, 0.77], [4.62, 7.02, 0.74], [2.38, 0.51, 0.77], [9.13, 1.77, 0.66], [6.9, 3.08, 0.74], [9.17, 4.38, 0.77], [6.86, 5.69, 0.86], [2.36, 3.09, 0.82], [4.66, 4.41, 0.82], [11.4, 5.71, 0.77], [10.3, 5.04, 3.04], [12.58, 6.36, 3.02], [10.3, 7.65, 3.04], [5.78, 5.03, 3.04], [8.06, 6.35, 3.05], [5.76, 7.64, 3.03], [8.06, 1.12, 3.02], [10.32, 2.42, 3.04], [8.04, 3.71, 3.02], [3.54, 1.11, 3.04], [5.81, 2.43, 3.02], [3.51, 3.71, 3.04], [2.42, 3.05, 5.29], [4.69, 4.36, 5.32], [11.45, 5.66, 5.28], [6.94, 3.05, 5.29], [9.21, 4.36, 5.29], [6.91, 5.66, 5.31], [4.67, 6.97, 5.29], [2.44, 0.45, 5.3], [9.19, 1.74, 5.3], [9.19, 6.97, 5.28], [6.97, 0.46, 5.28], [4.67, 1.74, 5.3], [3.57, 1.07, 7.55], [5.83, 2.38, 7.56], [3.56, 3.67, 7.6], [8.11, 1.08, 7.56], [10.35, 2.37, 7.59], [8.06, 3.68, 7.56], [5.82, 4.99, 7.58], [8.09, 6.29, 7.51], [5.82, 7.6, 7.6], [10.36, 4.99, 7.5], [12.62, 6.3, 7.57], [10.36, 7.61, 7.52], [9.26, 6.92, 9.65], [6.98, 0.42, 9.8], [4.73, 1.65, 9.82], [4.71, 6.9, 9.81], [2.57, 0.37, 9.89], [9.13, 1.66, 9.98], [6.95, 2.98, 9.76], [9.3, 4.38, 9.66], [7.02, 5.74, 9.89], [2.44, 3.03, 9.82], [4.66, 4.27, 9.94], [11.48, 5.65, 9.78], [4.47, 2.84, 13.04], [5.78, 5.22, 13.12], [7.46, 7.87, 13.14], [7.24, 2.78, 13.04], [9.14, 5.34, 13.06], [10.41, 7.77, 13.17], [10.67, 2.78, 13.05], [12.16, 5.19, 12.97], [13.48, 7.7, 13.12], [2.98, 1.75, 14.32], [4.46, 4.4, 14.5], [6.01, 7.01, 14.32], [5.95, 1.7, 14.21], [7.57, 4.44, 14.26], [8.8, 7.08, 14.35], [8.95, 1.8, 14.06], [10.5, 4.47, 14.36], [11.94, 7.04, 14.29], [4.48, 0.92, 15.52], [5.98, 3.52, 15.52], [7.46, 6.11, 15.56], [7.49, 0.92, 15.42], [8.99, 3.51, 15.44], [10.5, 6.13, 15.54], [1.44, 0.92, 15.48], [2.96, 3.51, 15.54], [4.46, 6.13, 15.56], [7.5, 7.86, 16.75], [4.46, 2.62, 16.74], [6.01, 5.28, 16.73], [10.47, 7.84, 16.73], [7.48, 2.62, 16.66], [9.0, 5.28, 16.73], [13.47, 7.87, 16.69], [10.48, 2.66, 16.67], [12.02, 5.24, 16.78], [8.99, 6.99, 17.99], [6.01, 1.76, 17.93], [7.51, 4.36, 17.92], [12.0, 7.01, 17.95], [8.99, 1.76, 17.93], [10.5, 4.36, 17.94], [5.97, 7.0, 17.94], [2.97, 1.76, 17.94], [4.49, 4.36, 17.97], [8.93, 3.42, 11.96], [1.44, 0.92, 12.07], [4.49, 6.15, 12.16], [9.6, 6.74, 12.0], [3.06, 3.56, 12.13], [5.91, 3.65, 12.12], [7.23, 4.56, 11.2]], "top_of_the_easiest_route_A": [[4.51, 1.83, 22.25], [6.8, 3.04, 22.03], [4.54, 4.38, 22.4], [9.05, 1.76, 21.85], [11.23, 3.02, 22.0], [9.05, 4.55, 21.96], [6.72, 5.64, 22.26], [8.98, 6.95, 22.47], [6.93, 8.21, 21.96], [11.35, 5.63, 22.25], [13.53, 7.01, 22.03], [11.17, 8.22, 22.04], [7.48, 6.09, 19.26], [4.51, 0.9, 19.25], [5.97, 3.5, 19.18], [10.53, 6.09, 19.25], [7.52, 0.87, 19.2], [9.01, 3.48, 19.15], [4.49, 6.07, 19.18], [1.48, 0.88, 19.15], [2.99, 3.49, 19.2], [9.01, 5.1, 20.23], [10.59, 7.89, 20.31], [7.52, 2.63, 20.37], [12.02, 5.24, 20.22], [13.54, 7.84, 20.37], [10.52, 2.62, 20.31], [6.03, 5.24, 20.21], [7.39, 7.9, 20.23], [4.51, 2.61, 20.22], [9.16, 7.05, 0.8], [6.92, 0.53, 0.7], [4.63, 1.81, 0.76], [4.61, 7.05, 0.73], [2.37, 0.54, 0.76], [9.11, 1.79, 0.65], [6.89, 3.11, 0.73], [9.16, 4.4, 0.76], [6.85, 5.72, 0.85], [2.35, 3.11, 0.81], [4.64, 4.44, 0.81], [11.39, 5.74, 0.76], [10.28, 5.09, 3.02], [12.55, 6.41, 2.99], [10.27, 7.7, 3.02], [5.76, 5.08, 3.02], [8.04, 6.4, 3.03], [5.74, 7.69, 3.01], [8.03, 1.17, 3.0], [10.29, 2.47, 3.01], [8.01, 3.76, 3.0], [3.52, 1.16, 3.02], [5.79, 2.47, 2.99], [3.48, 3.76, 3.02], [2.38, 3.12, 5.26], [4.65, 4.43, 5.26], [11.41, 5.73, 5.26], [6.91, 3.12, 5.26], [9.18, 4.44, 5.26], [6.88, 5.73, 5.26], [4.64, 7.04, 5.26], [2.4, 0.52, 5.28], [9.16, 1.81, 5.27], [9.16, 7.04, 5.26], [6.94, 0.53, 5.27], [4.64, 1.81, 5.26], [3.51, 1.16, 7.51], [5.78, 2.47, 7.53], [3.48, 3.74, 7.5], [8.07, 1.17, 7.54], [10.3, 2.46, 7.59], [8.05, 3.79, 7.5], [5.77, 5.08, 7.48], [8.04, 6.4, 7.49], [5.77, 7.69, 7.56], [10.31, 5.08, 7.51], [12.56, 6.39, 7.54], [10.3, 7.71, 7.51], [9.18, 7.08, 9.66], [6.93, 0.53, 9.76], [4.66, 1.81, 9.87], [4.67, 6.95, 9.8], [2.48, 0.44, 9.83], [9.06, 1.76, 9.99], [6.96, 3.17, 9.66], [9.18, 4.54, 9.76], [6.92, 5.74, 9.71], [2.43, 3.13, 9.82], [4.56, 4.47, 9.6], [11.38, 5.77, 9.82], [4.32, 2.67, 13.28], [5.89, 5.15, 12.99], [7.59, 7.78, 13.06], [7.4, 2.72, 13.14], [9.04, 5.38, 13.09], [10.36, 7.79, 13.19], [10.68, 2.69, 13.14], [12.23, 5.1, 12.96], [13.5, 7.63, 13.11], [3.01, 1.68, 14.37], [4.5, 4.31, 14.46], [6.06, 7.0, 14.29], [5.93, 1.69, 14.16], [7.6, 4.43, 14.39], [8.94, 6.95, 14.51], [8.99, 1.73, 14.11], [10.46, 4.42, 14.27], [11.93, 7.01, 14.27], [4.5, 0.9, 15.56], [6.0, 3.48, 15.53], [7.46, 6.1, 15.6], [7.49, 0.87, 15.43], [9.02, 3.47, 15.48], [10.53, 6.09, 15.54], [1.44, 0.86, 15.5], [2.97, 3.5, 15.57], [4.48, 6.09, 15.52], [7.49, 7.82, 16.77], [4.5, 2.61, 16.77], [6.0, 5.25, 16.74], [10.48, 7.84, 16.76], [7.48, 2.59, 16.68], [9.02, 5.24, 16.76], [13.5, 7.83, 16.69], [10.49, 2.62, 16.68], [12.01, 5.24, 16.76], [9.0, 6.97, 18.0], [6.03, 1.74, 17.96], [7.51, 4.34, 17.93], [12.01, 6.98, 17.95], [9.0, 1.74, 17.94], [10.51, 4.34, 17.95], [5.97, 6.98, 17.95], [2.98, 1.74, 17.94], [4.49, 4.36, 17.97], [9.09, 3.4, 11.95], [1.4, 0.89, 12.03], [4.49, 6.11, 12.14], [9.09, 7.04, 12.1], [3.08, 3.42, 12.21], [6.6, 3.86, 12.03], [5.42, 3.05, 11.19]]}, "run_times": ["search for forms and paths on the learned potential PET-MAD, 2 runs (82 to 142 atoms): 64 to 4,227 s each on 16 vCPUs (AMD EPYC, Intel Xeon).", "r²SCAN relaxations of forms, paths and saddles in the DFT code, 77 runs (82 to 142 atoms): 63 to 4,019 s each on 8 vCPUs (AMD EPYC, AMD EPYC 9755, Intel Xeon).", "search for forms and paths on the learned potential PET-MAD, 44 runs (82 to 142 atoms): 1 to 1,463 s each on 8 vCPUs (AMD EPYC, AMD EPYC 9755, Intel Xeon).", "r²SCAN single point, with a search for lower electronic states, in the DFT code, 12 runs (142 to 433 atoms): 48 to 85 s each on one H100.", "PBEsol stresses of the perfect crystal, for its lattice, in the DFT code (3 atoms): 20 s on 16 vCPUs (AMD EPYC).", "PBEsol single point, with a search for lower electronic states, in the DFT code, 5 runs (142 to 433 atoms): 25 to 42 s each on one H100.", "RPBE stresses of the perfect crystal, for its lattice, in the DFT code (3 atoms): 19 s on 16 vCPUs (AMD EPYC).", "RPBE single point, with a search for lower electronic states, in the DFT code, 5 runs (142 to 433 atoms): 24 to 42 s each on one H100.", "r²SCAN single point, with a search for lower electronic states, in the DFT code (141 atoms): 1,240 s on 16 vCPUs (AMD EPYC 9755).", "PBEsol single point, with a search for lower electronic states, in the DFT code (141 atoms): 401 s on 16 vCPUs (AMD EPYC 9755).", "RPBE single point, with a search for lower electronic states, in the DFT code (141 atoms): 456 s on 16 vCPUs (AMD EPYC 9755).", "r²SCAN relaxations of forms, paths and saddles in the DFT code, 3 runs (82 atoms): 1,279 to 2,006 s each on 32 vCPUs (AMD EPYC 9755).", "r²SCAN single point, with a search for lower electronic states, in the DFT code, 6 runs (81 to 82 atoms): 327 to 573 s each on 8 vCPUs (AMD EPYC, Intel Xeon).", "PBEsol single point, with a search for lower electronic states, in the DFT code, 4 runs (81 to 82 atoms): 200 to 253 s each on 8 vCPUs (AMD EPYC, Intel Xeon).", "RPBE single point, with a search for lower electronic states, in the DFT code, 4 runs (81 to 82 atoms): 152 to 261 s each on 8 vCPUs (AMD EPYC, Intel Xeon).", "r²SCAN relaxation (82 atoms): 105 s on 8 vCPUs (AMD EPYC).", "rev-vdW-DF2 stresses of the perfect crystal, for its lattice, in the DFT code (3 atoms): 36 s on 16 vCPUs (Intel Xeon).", "rev-vdW-DF2 single point, with a search for lower electronic states, in the DFT code, 2 runs (81 to 82 atoms): 183 to 313 s each on 8 vCPUs (AMD EPYC, Intel Xeon).", "r²SCAN relaxation (433 atoms): 20 s on one H100.", "rev-vdW-DF2 single point, with a search for lower electronic states, in the DFT code, 2 runs (432 to 433 atoms): 29 to 45 s each on one H100."]}